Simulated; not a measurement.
{"series": "Competing phases: a (001) superlattice of rock-salt MgO and another oxide, with 3 and 1 planes of cations in turn, stress-free", "what_changes": "that oxide", "about": "These values are gathered from the members' own records, and the series may have further members that aren't given here. A pair of members is compared in the methods that have both. The methods disagree on it if two put it in opposite orders, each by more than any stated margin, and it's otherwise too close to tell if one is within that margin. Signs are counted likewise. A percentage is null where the mean size is within the margin. Agreement between methods doesn't show that they're right.", "quantities": [{"quantity": "its energy over the compounds into which it could split, in meV per formula unit", "methods_and_checks": ["DFT in VASP at 0 K, in small ordered cells, from structures that the learned potential PET-MAD proposed. Each functional has its own relaxations, but for HSE06, which is on the r²SCAN+rVV10 structures. For such cells it has no check against measurements."], "members": [{"member": "BeO", "r²SCAN+rVV10": 300.2, "PBEsol": 287.3, "LDA": 299.6, "HSE06": 295.0}, {"member": "CaO", "r²SCAN+rVV10": 241.8, "PBEsol": 198.4, "LDA": 210.7, "HSE06": 232.0}, {"member": "ZnO", "r²SCAN+rVV10": 35.9, "PBEsol": 48.6, "LDA": 46.5, "HSE06": 64.0}], "agreement": {"margin": 1.5, "all methods": {"on_each_member's_sign": {"agree": 3, "disagree": 0}, "on_each_pair's_order": {"agree": 3, "disagree": 0}}, "PBEsol against r²SCAN+rVV10": {"on_each_member's_sign": {"agree": 3, "disagree": 0}, "on_each_pair's_order": {"agree": 3, "disagree": 0}, "mean_difference": -14.5, "mean_absolute_difference_as_percent_of_the_mean_size": 11.9, "mean_absolute_difference_in_changes_between_members_as_percent_of_their_mean_size": 21.2}, "LDA against r²SCAN+rVV10": {"on_each_member's_sign": {"agree": 3, "disagree": 0}, "on_each_pair's_order": {"agree": 3, "disagree": 0}, "mean_difference": -7.03, "mean_absolute_difference_as_percent_of_the_mean_size": 7.3, "mean_absolute_difference_in_changes_between_members_as_percent_of_their_mean_size": 15.8}, "HSE06 against r²SCAN+rVV10": {"on_each_member's_sign": {"agree": 3, "disagree": 0}, "on_each_pair's_order": {"agree": 3, "disagree": 0}, "mean_difference": 4.37, "mean_absolute_difference_as_percent_of_the_mean_size": 7.5, "mean_absolute_difference_in_changes_between_members_as_percent_of_their_mean_size": 14.3}}}]}